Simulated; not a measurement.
{"formula": "Rb3TlAt4", "space_group": "I4/mmm", "property": "relaxed structure and formation energy", "method": {"name": "r²SCAN+rVV10", "program": "our DFT code", "known_error": "On compounds with a large volume per atom in our tests, it missed measured formation enthalpies by 0.06 eV per atom and volumes by 1.7% on average."}, "notes": ["A learned potential took the relaxation's first steps, and DFT finished it. No distortion of lower symmetry was looked for, except any that an order of spins or orbitals brings, so the crystal may be unstable against one.", "The values with spin–orbit coupling rest on a further run, with no atom moved. All the others leave it out. In our tests on six compounds, our DFT code and VASP differed by 0.01 eV per atom on average in the coupling's effect on the formation energy.", "The hull is built from a list of measured and predicted phases of these elements, in the same method. Most of those were relaxed by a learned potential and then loosely by DFT, which in a few left the potential's cell as it was.", "A label such as Rb1 counts that element's sites, in the structure's order.", "Our list of phases has no other structure of this formula, so none was compared.", "Nearly all the compounds of At from which the hull is built are copies of like elements' compounds, so a missing competing phase is likelier than usual.", "Spin–orbit coupling, left out unless a result names it, is strong in At. In our r²SCAN tests it raised four astatides' formation energies by 0.2 eV per At atom, lowered KAtF₄'s by as much, and narrowed the astatides' gaps by up to 0.9 eV.", "Astatine has no stable isotope, so this crystal is radioactive.", "The gap in r²SCAN+rVV10 is typically 20 to 30% too narrow, by our tests.", "With spin–orbit coupling a gap in r²SCAN+rVV10 is usually too narrow, so it needn't be nearer the real one than the gap without."], "values": {"formation_energy_eV_per_atom": -1.271, "energy_above_hull_meV_per_atom": 12, "band_gap_eV": 3.07, "gap_is_direct": true, "least_direct_gap_eV": 3.07, "density_g_per_cm3": 5.42, "volume_Å3_per_atom": 49.86, "magnetic_order": "none", "formation_energy_with_spin_orbit_eV_per_atom": -1.15, "band_gap_with_spin_orbit_eV": 2.22, "least_direct_gap_with_spin_orbit_eV": 2.22, "dimensions_of_bonding": 3, "is_polar": false, "nearest_neighbours_Å": {"Tl–At": 3.58, "Rb–At": 3.68}, "neighbours": {"Rb1": "6 At (4 at 3.68 and 2 at 3.79 Å) [RbAt₆ octahedron]", "Rb2": "6 At at 3.68 Å [RbAt₆ octahedron]", "Tl": "6 At (2 at 3.58 and 4 at 3.68 Å) [TlAt₆ octahedron]", "At1": "4 Rb at 3.68 Å and 2 Tl at 3.68 Å", "At2": "1 Tl at 3.58 Å and 5 Rb (4 at 3.68 and 1 at 3.79 Å)"}, "lowest_mixture_of_other_formulas": [{"formula": "RbAt", "space_group": "Pm-3m", "share_of_atoms": 0.75, "formation_energy_eV_per_atom": -1.516, "structure_is_by_analogy": true}, {"formula": "TlAt", "space_group": "Cmcm", "share_of_atoms": 0.25, "formation_energy_eV_per_atom": -0.584, "structure_is_by_analogy": true}], "energy_above_that_mixture_meV_per_atom": 12}, "structure": {"cell": {"a": 7.358, "c": 14.734}, "sites": [["Rb", "2a", 0, 0, 0], ["Rb", "4d", 0, 0.5, 0.25], ["Tl", "2b", 0, 0, 0.5], ["At", "4c", 0, 0.5, 0], ["At", "4e", 0, 0, 0.2573]], "relaxed_in": "r²SCAN+rVV10", "before_relaxation": {"source": "a guess, made by putting other elements into another crystal's structure, with its cell estimated from like compounds, by learned potentials and a fit to DFT's volumes", "space_group": "I4/mmm", "cell": {"a": 7.532, "c": 15.094}, "sites": [["Rb", "2a", 0, 0, 0], ["Rb", "4d", 0, 0.5, 0.25], ["Tl", "2b", 0, 0, 0.5], ["At", "4c", 0, 0.5, 0], ["At", "4e", 0, 0, 0.2643]]}}, "notes_on_the_results": {"notes": ["The formation energy is relative to bcc Rb, hcp Tl and solid At₂ (a calculated form, as the solid has never been made).", "The relaxed crystal is itself among the listed phases, one built by analogy with a form of Rb₃TlI₄.", "No moments survive from a start with parallel spins.", "The band gap is direct, at the zone-boundary point k = (0.5, 0.5, 0). The valence bands are as high at the zone-boundary point k = (0.5, 0.5, 0.5), to within 0.01 eV. Here k is in the reciprocal axes of the conventional cell."]}, "run_times": {"relaxation_and_ground_state": ["The learned potential PET-MAD, first guess at the structure, which DFT may not use (8 atoms): 15 s on 4 vCPUs (AMD EPYC).", "Our DFT code, r²SCAN+rVV10 single point, 2 runs (8 atoms): 27 s (16 k-points) and 81 s (3×3×3 k-mesh, spin-polarised) on 4 vCPUs (Intel Xeon).", "Our DFT code, r²SCAN+rVV10 relaxation (8 atoms, 3×3×3 k-mesh, 16 steps): 5.6 min on 4 vCPUs (Intel Xeon).", "Our DFT code, r²SCAN+rVV10 relaxation (8 atoms, 5×5×5 k-mesh, 8 steps): 38 s on 16 vCPUs (AMD EPYC).", "Our DFT code, r²SCAN+rVV10 single point with band energies, 3 runs (8 atoms, 3×3×3 k-mesh): from 30 s (bands at 6 k-points) to 45 s (bands at 42 k-points) on 4 vCPUs (Intel Xeon), summing to 1.9 min.", "Our DFT code, r²SCAN+rVV10+SOC single point with band energies, 2 runs (8 atoms, 16 k-points): 40 s (bands at 7 k-points) and 3.2 min (with a search for the band edges over many further k-points) on 16 vCPUs (Intel Xeon).", "Together these used 1.8 vCPU-hours."]}}